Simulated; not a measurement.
{"material": "P-3m1 Bi₄GeTe₇(0001) on I-42d AgGaTe₂(101)", "family": "junctions of semiconductors and insulators", "design": {"substrate": "AgGaTe2", "film": "Bi4GeTe7", "fit": 1}, "method": "Our DFT code. r²SCAN+rVV10 with PAW at 480 eV and a dipole correction, on two stoichiometric slabs that meet at one interface, in vacuum. A metal's slab is about 12 Å thick, and another's about 18 to 22 Å, or less in the densest crystals. The learned potential PET-MAD, with D3, thins the strained film, relaxes each slab's far face, and searches the placings of a few stored endings. It moves a magnetic metal, and some other magnets, only as a whole, and those thin as a usual metal does. For up to three pairs of endings, DFT then relaxes up to 6 Å on each side of the interface, with the rest of the film rigid, and the same atoms of each slab alone. The values are those of the pair with the highest work of separation less the cost of its two cuts, which is the potential's less what the bare slabs gain in DFT. Band edges are the unstrained bulk crystals' in HSE06, plus spin–orbit shifts from r²SCAN in VASP where an element is as heavy as Cu (in a magnet, only with Se, Br, Te or I). They are lined up by the atoms' potentials in each slab's middle, and followed to the interface along any field there. Where a metal's carriers enter r²SCAN's own bands, they are read just behind the relaxed atoms. The crystals were relaxed once beforehand in VASP's r²SCAN+rVV10, and PET-MAD ranked their faces.", "check_against_measurements": {"summary": "The valence offsets were compared with published measurements on 103 pairs, whatever face was measured, and the conduction offsets on 40, many of them derived from measured gaps. They were 0.91 and 0.93 eV off (root mean square). Half of the valence offsets were within 0.38 eV, but 19 missed by over 1 eV, and the worst by 3.9 eV. Sorted afterwards, those with a face that is said to be made neutral by a partly filled plane, or with a warning of a field, did no better than predicting no change, and those with a gap of over 6 eV were about 1.2 eV off. The work and the dipole are unchecked. About a fifth of the library was added after this comparison: most of its magnets, ordered alloys and semimetals, every crystal of over 24 atoms, and those with Pr, Nd or a noble gas.", "properties": {"valence offset": {"bar": "missed, with a mean error in a change of 0.92 eV, against a bar of 0.35 and 1.76 for predicting no change", "least_change_taken_as_resolved": "0.95 eV"}, "conduction offset": {"bar": "missed, with a mean error in a change of 0.70 eV, against a bar of 0.35 and 1.42 for predicting no change", "least_change_taken_as_resolved": "0.95 eV"}}}, "known_limit": "Our DFT code often warns that a k-mesh, which is shifted off Γ, lacks the crystal's symmetry. For 107 bulk crystals with that warning, the HSE06 gaps were within 0.1 eV of VASP's. Its effect on the slabs is untested.", "no_result": "The band edges of bulk Bi₄GeTe₇ couldn't be calculated, so no DFT was run on the interface. The electrons did not reach self-consistency.", "run_times": ["structure search with the learned potential PET-MAD and D3 (192 atoms): 640 s on 16 vCPUs (AMD EPYC).", "r²SCAN+rVV10 potentials and edges of a bulk crystal in our DFT code, 2 runs (8 to 12 atoms): 7 to 8 s each on 16 vCPUs (AMD EPYC).", "HSE06 band edges of a bulk crystal in our DFT code, 2 runs (8 to 12 atoms): 13 to 29 s each on 16 vCPUs (AMD EPYC)."]}